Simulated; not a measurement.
{"material": "Im-3m Mo(110) on Ima2 Ca₂Al₂O₅(010)", "family": "metals on semiconductors and insulators", "design": {"substrate": "Ca2Al2O5", "film": "Mo", "fit": 1}, "method": "One abrupt interface between two stoichiometric slabs in vacuum, at 0 K, with the film strained to the substrate. Indices are on the axes of each space group's standard setting. Each crystal was relaxed beforehand in r²SCAN+rVV10 in VASP. The learned potential PET-MAD ranked its faces and endings, and with D3 chose the arrangement, and but for magnetic metals and some other magnets set the film's thinning and inner displacements and each slab's far face, which DFT holds as they are. r²SCAN+rVV10 in our DFT code (PAW, 480 eV, dipole correction) relaxed up to 6 Å on each side of the interface, and the same atoms of each slab alone, for up to three pairs of endings. The values are those of the pair with the highest work of separation less the cost of its two cuts, which is the potential's less what the bare slabs gain in DFT. Band edges are those of the unstrained bulk crystals in HSE06, plus any spin–orbit shift from r²SCAN in VASP, lined up by the atoms' potentials in each slab's middle, and followed to the interface along any field there.", "check_against_measurements": {"summary": "The barriers were compared with published measurements on 249 pairs, whatever face was measured and with a pair's two barriers related by its measured gap, and were 0.45 eV off for electrons and 0.53 for holes (root mean square), with the largest misses on wide gaps. Their differences between two substrates under one metal beat predicting none, though for electrons only narrowly without the gaps of over 5 eV, but those between two metals on one substrate didn't: they were 0.44 eV off against 0.38, though 70% of those measured at 0.2 eV or more had the right sign. The works were compared with those of 62 pairs, mostly from liquid drops on ceramics or glass and then raised by 28% (the median by which the solid metals' calculated surface energies exceed their liquids' measured surface tensions), and were 0.76 J/m² too high on average, most of all on nitrides, SiC and diamond, and their differences were worse than predicting none (1.04 against 0.54 J/m²). The dipole is unchecked. Where two metals' barriers were calculated to differ by 0.65 eV or more, the measured difference was typically a third of that, so a ranking of metals is the calculation's, and may not hold in real contacts. The 25 electron barriers that were calculated at 0.6 eV or less, with 1.5 eV or more for holes, were 0.5 eV too low on average. About a fifth of the library was added after this comparison: most of its magnets, ordered alloys and semimetals, every crystal of over 24 atoms, and those with Pr, Nd or a noble gas. Eleven electron barriers with those metals, seven of them Cr's, were then 0.77 eV off, or 0.43 without Cr on BN, which was 2.2 eV too low. Three more were stopped unfinished.", "properties": {"electron barrier": {"bar": "missed, with an error in a change of substrate of 0.63 eV, against a bar of 0.40 and 1.31 for predicting no change", "least_change_taken_as_resolved": "0.65 eV"}, "hole barrier": {"bar": "missed, with an error in a change of substrate of 0.80 eV, against a bar of 0.40 and 1.71 for predicting no change", "least_change_taken_as_resolved": "0.8 eV"}}, "failed": {"a barrier's change between two metals on one substrate": "an error of 0.44 eV, against a bar of 0.40 and 0.38 for predicting no change", "work of separation": "an error in a change of 1.04 J/m², against a bar of 0.45 and 0.54 for predicting no change"}}, "warnings": ["Nothing tests how far the two crystals would react in time, or whether this interface could be grown. Other faces, endings or oxygen contents can give very different values."], "caution": "Some of these results are doubtful; see the notes after them.", "substrate": {"formula": "Ca2Al2O5", "space_group": "Ima2", "lattice_lengths_A": [14.377, 5.391, 5.214], "face": "(010)", "cells_in_the_ending": 1, "outer_planes_before_relaxing": "O₂, O at 0.6 Å, Ca₂AlO₂ at 1.1 Å, Ca₂Al₂O₂ at 1.5 Å (the cut goes through a plane of O₄, and leaves it partly filled, with O₂)", "on_the_relaxed_bare_face": "each element's outermost atom lies at a depth of 0.0 Å for O, 0.7 Å for Al and 0.8 Å for Ca", "hse06_gap_eV": 5.29, "r2scan_rvv10_gap_without_spin_orbit_coupling_eV": 4.25, "spin_orbit_coupling_included": false, "bare_ionisation_energy_eV": 7.15, "bare_electron_affinity_eV": 1.86}, "film": {"formula": "Mo", "space_group": "Im-3m", "lattice_lengths_A": [3.149, 3.149, 3.149], "face": "(110)", "cells_in_the_ending": 1, "outer_planes_before_relaxing": "Mo, Mo at 2.2 Å", "note": "The lattice lengths are the unstrained crystal's, and the bare levels the strained film's.", "bare_work_function_eV": 4.7}, "fit": "11 cells of Mo(110) on 1 of Ca₂Al₂O₅(010), with [1-13] along [001], in 75.0 Å² and 192 atoms; the film is strained by −0.1% and −2.6% in the plane and +1.0% along its normal", "values": {"electron_barrier_eV": 1.67, "hole_barrier_eV": 3.62, "work_of_separation_J_per_m2": 1.9, "shortest_distance_across_A": 2.02, "interface_dipole_eV": 1.17}, "standard_errors": {}, "definitions": {"electron_barrier_eV": "The substrate's conduction edge less the Fermi level.", "hole_barrier_eV": "The Fermi level less the substrate's valence edge.", "work_of_separation_J_per_m2": "The energy to part the interface into two relaxed slabs, with the film still strained.", "shortest_distance_across_A": "The shortest distance between an atom of the substrate and one of the film.", "interface_dipole_eV": "How far joining raises the film's levels against the substrate's, from where a common vacuum level puts them."}, "search": ["the learned potential PET-MAD, with D3's dispersion, relaxed 32 placings, and has a work of separation of 2.04 J/m² for this one", "Ca₂Al₂O₅ ends, before relaxing and in one cell of its face, in O₂, O at 0.6 Å, Ca₂AlO₂ at 1.1 Å, Ca₂Al₂O₂ at 1.5 Å (the cut goes through a plane of O₄, and leaves it partly filled, with O₂)"], "other_endings": [], "bonding": "shortest distance across 2.02 Å (Mo–O, the film's atom first); contacts within 1.17 times their covalent radii and 0.7 Å of both atoms' shortest: Mo–O 9.3 per nm² at 2.02–2.34 Å, Mo–Al 5.3 per nm² at 2.73–2.97 Å, Mo–Ca 6.7 per nm² at 2.96–3.55 Å", "structure": {"cell_A": [[5.214, 0.0, 0.0], [0.0, 14.377, 0.0], [0.0, 0.0, 44.8]], "symbols": "O O O Al O O Ca Ca Al Al Ca Ca O O Al O O O O O O Al O O Ca Ca Al Al Ca Ca O O Al O O O O O O Al O O Ca Ca Al Al Ca Ca O O Al O O O O O O Al O O Ca Ca Al Al Ca Ca O O Al O O O O O O Al O O Ca Ca Al Al Ca Ca O O Al O O O O O O Al O O Ca Ca Al Al Ca Ca O O Al O O O O O O Al O O Ca Ca Al Al Ca Ca O O Al O O O Mo Mo Mo Mo Mo Mo Mo Mo Mo Mo Mo Mo Mo Mo Mo Mo Mo Mo Mo Mo Mo Mo Mo Mo Mo Mo Mo Mo Mo Mo Mo Mo Mo Mo Mo Mo Mo Mo Mo Mo Mo Mo Mo Mo Mo Mo Mo Mo Mo Mo Mo Mo Mo Mo Mo Mo Mo Mo Mo Mo Mo Mo Mo Mo Mo Mo", "substrate_atoms": 126, "positions_from_the_learned_potential_A": [[1.18, 7.24, 6.83], [1.18, 14.33, 6.84], [0.65, 10.78, 7.18], [2.28, 10.78, 7.61], [2.86, 2.01, 7.58], [2.86, 5.18, 7.57], [5.21, 1.57, 7.71], [5.21, 5.62, 7.69], [2.47, 0.21, 8.0], [2.47, 6.98, 8.0], [5.21, 12.74, 7.92], [5.21, 8.82, 7.92], [2.88, 12.31, 8.11], [2.88, 9.24, 8.1], [2.48, 3.6, 8.23], [0.7, 3.6, 8.58], [1.39, 6.95, 9.41], [1.39, 0.23, 9.41], [3.99, 0.14, 9.1], [3.99, 7.04, 9.1], [3.28, 3.6, 9.83], [5.03, 3.6, 10.16], [0.16, 9.21, 10.27], [0.16, 12.36, 10.27], [2.64, 8.73, 10.42], [2.64, 12.84, 10.42], [0.06, 7.2, 10.59], [0.06, 14.37, 10.59], [2.65, 5.6, 10.76], [2.65, 1.59, 10.76], [0.1, 5.14, 10.91], [0.1, 2.05, 10.9], [5.03, 10.78, 10.97], [3.26, 10.78, 11.31], [3.93, 14.23, 11.88], [3.93, 7.34, 11.88], [1.33, 7.34, 12.0], [1.33, 14.23, 12.0], [0.65, 10.78, 12.55], [2.4, 10.78, 12.88], [2.73, 2.03, 12.99], [2.73, 5.16, 12.99], [0.02, 1.54, 13.15], [0.02, 5.64, 13.15], [2.66, 14.38, 13.28], [2.66, 7.19, 13.28], [0.02, 12.83, 13.41], [0.02, 8.73, 13.41], [2.73, 12.35, 13.58], [2.73, 9.22, 13.58], [2.4, 3.59, 13.68], [0.65, 3.59, 14.02], [1.35, 7.04, 14.62], [1.35, 0.15, 14.62], [3.95, 0.15, 14.64], [3.95, 7.04, 14.64], [3.25, 3.59, 15.25], [5.01, 3.59, 15.58], [0.13, 9.22, 15.68], [0.13, 12.35, 15.68], [2.62, 8.73, 15.85], [2.62, 12.83, 15.85], [0.05, 7.19, 15.98], [0.05, 14.38, 15.98], [2.62, 5.64, 16.11], [2.62, 1.54, 16.11], [0.13, 5.16, 16.27], [0.13, 2.03, 16.27], [5.01, 10.78, 16.38], [3.25, 10.78, 16.71], [3.95, 14.23, 17.31], [3.95, 7.33, 17.31], [1.35, 7.33, 17.34], [1.35, 14.23, 17.34], [0.65, 10.78, 17.94], [2.4, 10.78, 18.27], [2.73, 2.03, 18.38], [2.73, 5.16, 18.38], [0.02, 1.54, 18.55], [0.02, 5.64, 18.55], [2.66, 14.38, 18.67], [2.66, 7.19, 18.67], [0.02, 12.83, 18.8], [0.02, 8.73, 18.8], [2.73, 12.35, 18.97], [2.73, 9.22, 18.97], [2.4, 3.59, 19.07], [0.65, 3.59, 19.41], [1.34, 7.04, 19.98], [1.36, 0.14, 20.02], [3.95, 0.15, 20.06], [3.94, 7.05, 20.05], [3.25, 3.59, 20.64], [5.01, 3.59, 20.96], [0.12, 9.23, 21.07], [0.11, 12.37, 21.08], [2.63, 8.78, 21.25], [2.64, 12.79, 21.26], [0.05, 7.15, 21.34], [0.06, 0.04, 21.37], [2.62, 5.64, 21.44], [2.63, 1.55, 21.48], [0.11, 5.17, 21.62], [0.13, 2.02, 21.67], [5.08, 10.8, 21.77], [3.41, 10.77, 22.36], [3.99, 14.24, 22.76], [3.97, 7.33, 22.74], [1.36, 7.32, 22.61], [1.36, 14.24, 22.73], [0.84, 10.81, 23.24], [2.48, 10.76, 23.94], [2.85, 2.06, 23.73], [2.83, 5.23, 23.75], [0.02, 1.69, 23.99], [5.2, 5.53, 23.91], [2.64, 0.0, 24.0], [2.55, 7.16, 23.97], [5.2, 12.75, 24.08], [5.21, 8.82, 23.98], [2.81, 12.46, 24.42], [2.68, 9.01, 24.35], [2.57, 3.64, 24.55], [0.81, 3.65, 24.7], [1.05, 7.11, 25.13], [1.44, 0.09, 25.41], [1.36, 11.08, 37.97], [5.15, 10.43, 35.8], [1.36, 11.08, 33.55], [5.16, 10.42, 31.27], [1.42, 11.06, 28.99], [0.08, 10.5, 26.88], [1.83, 13.7, 37.97], [0.41, 13.05, 35.8], [1.83, 13.7, 33.55], [0.42, 13.02, 31.31], [1.85, 13.67, 29.07], [0.51, 13.09, 26.95], [4.2, 12.39, 37.97], [2.78, 11.74, 35.8], [4.2, 12.39, 33.55], [2.8, 11.72, 31.3], [4.2, 12.4, 29.03], [2.95, 11.74, 26.63], [2.31, 1.93, 37.97], [0.88, 1.28, 35.8], [2.3, 1.93, 33.55], [0.87, 1.27, 31.34], [2.27, 1.94, 29.12], [0.8, 1.3, 27.04], [4.68, 0.63, 37.97], [3.25, 14.35, 35.8], [4.67, 0.63, 33.55], [3.25, 14.34, 31.34], [4.67, 0.62, 29.13], [3.26, 0.04, 26.82], [2.78, 4.55, 37.97], [1.36, 3.9, 35.8], [2.78, 4.55, 33.55], [1.34, 3.9, 31.34], [2.76, 4.56, 29.13], [1.16, 3.83, 26.81], [5.15, 3.24, 37.97], [3.73, 2.59, 35.8], [5.15, 3.24, 33.55], [3.71, 2.59, 31.35], [5.11, 3.26, 29.13], [3.61, 2.55, 27.0], [3.25, 7.16, 37.97], [1.83, 6.51, 35.8], [3.25, 7.16, 33.55], [1.82, 6.53, 31.31], [3.25, 7.21, 29.02], [1.79, 6.41, 26.91], [0.41, 5.85, 37.97], [4.2, 5.2, 35.8], [0.41, 5.86, 33.55], [4.18, 5.22, 31.32], [0.41, 5.84, 29.07], [3.99, 5.15, 26.96], [3.73, 9.78, 37.97], [2.31, 9.12, 35.8], [3.73, 9.78, 33.55], [2.31, 9.13, 31.29], [3.75, 9.79, 28.96], [2.49, 9.26, 26.57], [0.88, 8.47, 37.97], [4.68, 7.82, 35.8], [0.88, 8.47, 33.55], [4.68, 7.83, 31.28], [0.92, 8.46, 28.98], [4.77, 7.77, 26.82]], "relaxed_positions_A": [[1.18, 7.24, 6.83], [1.18, 14.33, 6.84], [0.65, 10.78, 7.18], [2.28, 10.78, 7.61], [2.86, 2.01, 7.58], [2.86, 5.18, 7.57], [5.21, 1.57, 7.71], [5.21, 5.62, 7.69], [2.47, 0.21, 8.0], [2.47, 6.98, 8.0], [5.21, 12.74, 7.92], [5.21, 8.82, 7.92], [2.88, 12.31, 8.11], [2.88, 9.24, 8.1], [2.48, 3.6, 8.23], [0.7, 3.6, 8.58], [1.39, 6.95, 9.41], [1.39, 0.23, 9.41], [3.99, 0.14, 9.1], [3.99, 7.04, 9.1], [3.28, 3.6, 9.83], [5.03, 3.6, 10.16], [0.16, 9.21, 10.27], [0.16, 12.36, 10.27], [2.64, 8.73, 10.42], [2.64, 12.84, 10.42], [0.06, 7.2, 10.59], [0.06, 14.37, 10.59], [2.65, 5.6, 10.76], [2.65, 1.59, 10.76], [0.1, 5.14, 10.91], [0.1, 2.05, 10.9], [5.03, 10.78, 10.97], [3.26, 10.78, 11.31], [3.93, 14.23, 11.88], [3.93, 7.34, 11.88], [1.33, 7.34, 12.0], [1.33, 14.23, 12.0], [0.65, 10.78, 12.55], [2.4, 10.78, 12.88], [2.73, 2.03, 12.99], [2.73, 5.16, 12.99], [0.02, 1.54, 13.15], [0.02, 5.64, 13.15], [2.66, 14.38, 13.28], [2.66, 7.19, 13.28], [0.02, 12.83, 13.41], [0.02, 8.73, 13.41], [2.73, 12.35, 13.58], [2.73, 9.22, 13.58], [2.4, 3.59, 13.68], [0.65, 3.59, 14.02], [1.35, 7.04, 14.62], [1.35, 0.15, 14.62], [3.95, 0.15, 14.64], [3.95, 7.04, 14.64], [3.25, 3.59, 15.25], [5.01, 3.59, 15.58], [0.13, 9.22, 15.68], [0.13, 12.35, 15.68], [2.62, 8.73, 15.85], [2.62, 12.83, 15.85], [0.05, 7.19, 15.98], [0.05, 14.38, 15.98], [2.62, 5.64, 16.11], [2.62, 1.54, 16.11], [0.13, 5.16, 16.27], [0.13, 2.03, 16.27], [5.01, 10.78, 16.38], [3.25, 10.78, 16.71], [3.95, 14.23, 17.31], [3.95, 7.33, 17.31], [1.35, 7.33, 17.34], [1.35, 14.23, 17.34], [0.65, 10.78, 17.94], [2.4, 10.78, 18.27], [2.73, 2.03, 18.38], [2.73, 5.16, 18.38], [0.02, 1.54, 18.55], [0.02, 5.64, 18.55], [2.66, 14.38, 18.67], [2.66, 7.19, 18.67], [0.02, 12.83, 18.8], [0.02, 8.73, 18.8], [2.73, 12.35, 18.97], [2.73, 9.22, 18.97], [2.4, 3.59, 19.07], [0.65, 3.59, 19.41], [1.33, 7.04, 19.96], [1.35, 0.15, 20.01], [3.95, 0.14, 20.06], [3.94, 7.05, 20.04], [3.26, 3.58, 20.63], [5.01, 3.59, 20.96], [0.12, 9.24, 21.04], [0.12, 12.36, 21.06], [2.65, 8.8, 21.26], [2.64, 12.77, 21.28], [0.06, 7.16, 21.34], [0.06, 0.02, 21.37], [2.63, 5.64, 21.44], [2.63, 1.55, 21.48], [0.13, 5.16, 21.62], [0.13, 2.02, 21.66], [5.09, 10.79, 21.79], [3.41, 10.77, 22.37], [3.99, 14.22, 22.77], [4.0, 7.34, 22.74], [1.39, 7.34, 22.58], [1.36, 14.22, 22.71], [0.85, 10.8, 23.25], [2.5, 10.74, 23.97], [2.83, 2.03, 23.72], [2.85, 5.2, 23.71], [0.03, 1.7, 23.97], [5.22, 5.51, 23.9], [2.63, 0.02, 24.0], [2.56, 7.16, 23.93], [5.23, 12.75, 24.11], [5.25, 8.81, 24.04], [2.78, 12.47, 24.46], [2.71, 8.99, 24.39], [2.59, 3.62, 24.56], [0.83, 3.64, 24.75], [1.12, 7.06, 25.11], [1.41, 0.14, 25.41], [1.31, 11.15, 38.05], [5.11, 10.5, 35.88], [1.31, 11.15, 33.64], [5.12, 10.49, 31.36], [1.35, 11.13, 29.08], [0.03, 10.56, 26.91], [1.79, 13.76, 38.05], [0.37, 13.11, 35.88], [1.79, 13.76, 33.64], [0.37, 13.09, 31.38], [1.81, 13.75, 29.16], [0.46, 13.17, 27.01], [4.16, 12.45, 38.05], [2.74, 11.8, 35.88], [4.16, 12.46, 33.64], [2.75, 11.79, 31.37], [4.15, 12.46, 29.1], [2.89, 11.77, 26.65], [2.26, 2.0, 38.05], [0.84, 1.35, 35.88], [2.26, 2.0, 33.64], [0.83, 1.34, 31.4], [2.26, 2.0, 29.16], [0.79, 1.38, 27.05], [4.63, 0.69, 38.05], [3.21, 14.42, 35.88], [4.63, 0.69, 33.64], [3.21, 14.41, 31.4], [4.65, 0.69, 29.18], [3.2, 0.09, 26.91], [2.74, 4.61, 38.05], [1.31, 3.96, 35.88], [2.73, 4.61, 33.64], [1.3, 3.96, 31.41], [2.71, 4.62, 29.17], [1.16, 3.91, 26.87], [5.11, 3.3, 38.05], [3.68, 2.65, 35.88], [5.1, 3.31, 33.64], [3.67, 2.65, 31.41], [5.08, 3.31, 29.18], [3.61, 2.64, 27.01], [3.21, 7.23, 38.05], [1.79, 6.57, 35.88], [3.21, 7.23, 33.64], [1.79, 6.59, 31.37], [3.21, 7.26, 29.1], [1.75, 6.5, 26.94], [0.37, 5.92, 38.05], [4.16, 5.27, 35.88], [0.36, 5.92, 33.64], [4.15, 5.28, 31.39], [0.36, 5.91, 29.14], [4.0, 5.23, 27.0], [3.68, 9.84, 38.05], [2.26, 9.19, 35.88], [3.68, 9.84, 33.64], [2.27, 9.19, 31.36], [3.7, 9.87, 29.05], [2.37, 9.34, 26.67], [0.84, 8.53, 38.05], [4.63, 7.88, 35.88], [0.84, 8.53, 33.64], [4.64, 7.89, 31.36], [0.88, 8.53, 29.07], [4.69, 7.85, 26.96]], "largest_force_eV_per_A": 0.046}, "notes_on_the_results": {"known_limit": "Against measurements of liquid metals on crystals with a gap, this method's works of separation did worse than predicting no change. They are those of ideal, clean faces, and can be many times the measured ones, above all on diamond, SiC and nitrides. Our DFT code often warns that a k-mesh, which is shifted off Γ, lacks the crystal's symmetry. For 107 bulk crystals with that warning, the HSE06 gaps were within 0.1 eV of VASP's. Its effect on the slabs is untested. ", "warnings": ["Ca₂Al₂O₅'s bare levels, and so the dipole, are those of its partly filled plane, and may be far from a real surface's. So may the line-up, where the crystals hardly bond."]}, "run_times": ["structure search with the learned potential PET-MAD and D3 (192 atoms): 479 s on 16 vCPUs (AMD EPYC).", "r²SCAN+rVV10 potentials and edges of a bulk crystal in our DFT code (18 atoms): 8 s on 16 vCPUs (AMD EPYC).", "HSE06 band edges of a bulk crystal in our DFT code (18 atoms): 14 s on 16 vCPUs (AMD EPYC).", "r²SCAN+rVV10 relaxation of a slab in our DFT code, 3 runs (66 to 192 atoms): 35 to 1,428 s each on 16 vCPUs (AMD EPYC, Intel Xeon).", "r²SCAN+rVV10 single point of a slab in our DFT code, 3 runs (66 to 192 atoms): 34 to 399 s each on 16 vCPUs (AMD EPYC)."]}